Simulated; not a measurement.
{"material": "P4₂/nmc ZrO₂(100) on Fmmm Cs₂P₃(100)", "family": "junctions of semiconductors and insulators", "design": {"substrate": "Cs2P3", "film": "ZrO2 P4_2/nmc", "fit": 1}, "method": "One abrupt interface between two stoichiometric slabs in vacuum, at 0 K, with the film strained to the substrate. Indices are on the axes of each space group's standard setting. Each crystal was relaxed beforehand in r²SCAN+rVV10 in VASP. The learned potential PET-MAD ranked its faces and endings, and with D3 chose the arrangement, and but for magnetic metals and some other magnets set the film's thinning and inner displacements and each slab's far face, which DFT holds as they are. r²SCAN+rVV10 in our DFT code (PAW, 480 eV, dipole correction) relaxed up to 6 Å on each side of the interface, and the same atoms of each slab alone, for up to three pairs of endings. The values are those of the pair with the highest work of separation less the cost of its two cuts, which is the potential's less what the bare slabs gain in DFT. Band edges are those of the unstrained bulk crystals in HSE06, plus any spin–orbit shift from r²SCAN in VASP, lined up by the atoms' potentials in each slab's middle, and followed to the interface along any field there.", "check_against_measurements": {"summary": "The valence offsets were compared with published measurements on 103 pairs, whatever face was measured, and the conduction offsets on 40, many of them derived from measured gaps. They were 0.91 and 0.93 eV off (root mean square). Half of the valence offsets were within 0.38 eV, but 19 missed by over 1 eV, and the worst by 3.9 eV. Sorted afterwards, those with a face that is said to be made neutral by a partly filled plane, or with a warning of a field, did no better than predicting no change, and those with a gap of over 6 eV were about 1.2 eV off. The work and the dipole are unchecked. About a fifth of the library was added after this comparison: most of its magnets, ordered alloys and semimetals, every crystal of over 24 atoms, and those with Pr, Nd or a noble gas.", "properties": {"valence offset": {"bar": "missed, with a mean error in a change of 0.92 eV, against a bar of 0.35 and 1.76 for predicting no change", "least_change_taken_as_resolved": "0.95 eV"}, "conduction offset": {"bar": "missed, with a mean error in a change of 0.70 eV, against a bar of 0.35 and 1.42 for predicting no change", "least_change_taken_as_resolved": "0.95 eV"}}}, "known_limit": "Our DFT code often warns that a k-mesh, which is shifted off Γ, lacks the crystal's symmetry. For 107 bulk crystals with that warning, the HSE06 gaps were within 0.1 eV of VASP's. Its effect on the slabs is untested.", "warnings": ["Nothing tests how far the two crystals would react in time, or whether this interface could be grown. Other faces, endings or oxygen contents can give very different values."], "caution": "Some of these results are doubtful; see the notes after them.", "substrate": {"formula": "Cs2P3", "space_group": "Fmmm", "lattice_lengths_A": [9.42, 9.976, 14.971], "face": "(100)", "cells_in_the_ending": 1, "outer_planes_before_relaxing": "Cs, P₂ at 0.5 Å, Cs₂P₂ at 2.4 Å (the cut goes through a plane of Cs₂, and leaves it partly filled, with Cs)", "on_the_relaxed_bare_face": "each element's outermost atom lies at a depth of 0.0 Å for Cs and 0.4 Å for P", "hse06_gap_eV": 1.39, "r2scan_rvv10_gap_without_spin_orbit_coupling_eV": 1.02, "spin_orbit_coupling_included": true, "bare_ionisation_energy_eV": 2.78, "bare_electron_affinity_eV": 1.39}, "film": {"formula": "ZrO2", "space_group": "P4_2/nmc", "lattice_lengths_A": [3.596, 3.596, 5.201], "face": "(100)", "cells_in_the_ending": 1, "outer_planes_before_relaxing": "ZrO₂, ZrO₂ at 1.8 Å", "on_the_relaxed_bare_face": "each element's outermost atom lies at a depth of 0.0 Å for O and 0.3 Å for Zr", "note": "The lattice lengths are the unstrained crystal's, and the bare levels the strained film's.", "hse06_gap_eV": 5.69, "r2scan_rvv10_gap_without_spin_orbit_coupling_eV": 4.58, "spin_orbit_coupling_included": true, "bare_ionisation_energy_eV": 6.74, "bare_electron_affinity_eV": 1.05}, "fit": "4 cells of ZrO₂(100) on 1 of Cs₂P₃(100), with [02-1] along [01-1], in 74.7 Å² and 182 atoms; the film is strained by +4.1% and −4.1% in the plane and −0.5% along its normal", "values": {"valence_offset_eV": -3.18, "conduction_offset_eV": 1.12, "work_of_separation_J_per_m2": 0.67, "shortest_distance_across_A": 2.75, "interface_dipole_eV": 0.79, "alignment": "straddling (type I), with the lower conduction edge in Cs₂P₃ and the higher valence edge in Cs₂P₃"}, "standard_errors": {}, "definitions": {"valence_offset_eV": "The film's valence edge less the substrate's.", "conduction_offset_eV": "The film's conduction edge less the substrate's.", "work_of_separation_J_per_m2": "The energy to part the interface into two relaxed slabs, with the film still strained.", "shortest_distance_across_A": "The shortest distance between an atom of the substrate and one of the film.", "interface_dipole_eV": "How far joining raises the film's levels against the substrate's, from where a common vacuum level puts them."}, "search": ["the learned potential PET-MAD, with D3's dispersion, relaxed 32 placings, and has a work of separation of 0.80 J/m² for this one", "Cs₂P₃ ends, before relaxing and in one cell of its face, in Cs, P₂ at 0.5 Å, Cs₂P₂ at 2.4 Å (the cut goes through a plane of Cs₂, and leaves it partly filled, with Cs)", "ZrO₂ ends, before relaxing and in one cell of its face, in ZrO₂, ZrO₂ at 1.8 Å"], "other_endings": [], "bonding": "shortest distance across 2.75 Å (Zr–P, the film's atom first); contacts within 1.17 times their covalent radii and 0.7 Å of both atoms' shortest: Zr–P 2.7 per nm² at 2.75–2.88 Å, O–Cs 8.0 per nm² at 2.81–3.49 Å", "structure": {"cell_A": [[8.995, 0.0, 0.0], [-3.464, 8.302, 0.0], [0.0, 0.0, 57.6]], "symbols": "Cs P P Cs Cs P P P P Cs Cs P P Cs Cs P P P P Cs Cs P P Cs Cs P P P P Cs Cs P P Cs Cs P P P P Cs Cs P P Cs Cs P P P P Cs Zr O O Zr O O Zr O O Zr O O Zr O O Zr O O Zr O O Zr O O Zr O O Zr O O Zr O O Zr O O Zr O O Zr O O Zr O O Zr O O Zr O O Zr O O Zr O O Zr O O Zr O O Zr O O Zr O O Zr O O Zr O O Zr O O Zr O O Zr O O Zr O O Zr O O Zr O O Zr O O Zr O O Zr O O Zr O O Zr O O Zr O O Zr O O Zr O O Zr O O Zr O O Zr O O Zr O O Zr O O", "substrate_atoms": 50, "positions_from_the_learned_potential_A": [[4.5, 0.01, 7.28], [3.56, 3.46, 7.75], [1.96, 4.85, 7.75], [4.59, 6.3, 9.62], [0.94, 2.0, 9.61], [1.1, 5.52, 9.6], [4.41, 2.79, 9.6], [1.89, 4.79, 11.46], [3.63, 3.51, 11.46], [-1.73, 4.15, 11.97], [4.5, 0.0, 12.01], [-2.55, 7.74, 12.4], [8.08, 0.56, 12.4], [1.59, 2.39, 14.26], [3.94, 5.91, 14.26], [7.2, 1.2, 14.26], [-1.67, 7.11, 14.26], [8.1, 0.59, 16.11], [-2.57, 7.71, 16.11], [1.03, 8.3, 16.62], [-1.73, 4.15, 16.62], [3.66, 3.56, 17.12], [1.87, 4.74, 17.12], [4.36, 6.54, 18.97], [1.17, 1.76, 18.97], [0.97, 5.35, 18.97], [4.56, 2.95, 18.97], [1.87, 4.74, 20.82], [3.66, 3.56, 20.82], [-1.73, 4.15, 21.33], [1.03, 8.3, 21.33], [-2.57, 7.71, 21.83], [8.1, 0.59, 21.83], [1.59, 2.39, 23.68], [3.94, 5.91, 23.68], [7.2, 1.2, 23.68], [-1.67, 7.11, 23.68], [8.1, 0.58, 25.54], [-2.57, 7.71, 25.54], [1.06, 8.24, 25.97], [-1.71, 4.17, 25.97], [3.62, 3.52, 26.36], [1.87, 4.71, 26.46], [6.68, 5.44, 29.98], [1.15, 1.75, 28.5], [1.08, 5.24, 28.37], [4.7, 2.99, 28.11], [2.48, 5.05, 29.98], [3.73, 3.29, 30.0], [5.77, 0.16, 29.88], [4.91, 3.44, 50.06], [2.77, 3.59, 50.32], [4.12, 5.55, 50.31], [2.0, 2.42, 48.71], [4.18, 2.33, 48.52], [5.61, 4.42, 48.5], [4.98, 3.56, 46.65], [2.91, 3.81, 46.67], [4.31, 5.84, 46.75], [2.1, 2.56, 44.96], [4.22, 2.37, 44.96], [5.61, 4.46, 44.96], [5.02, 3.58, 43.17], [2.9, 3.77, 43.17], [4.28, 5.83, 43.17], [2.1, 2.56, 41.38], [4.22, 2.37, 41.38], [5.61, 4.46, 41.38], [5.02, 3.58, 39.6], [2.9, 3.77, 39.6], [4.28, 5.83, 39.59], [2.1, 2.56, 37.81], [4.22, 2.37, 37.81], [5.61, 4.46, 37.81], [5.01, 3.54, 36.11], [2.91, 3.78, 35.96], [4.2, 5.93, 35.95], [2.09, 2.6, 34.18], [4.28, 2.29, 34.16], [5.6, 4.45, 34.35], [5.04, 3.46, 32.62], [2.88, 3.94, 32.77], [4.91, 5.43, 32.21], [8.02, 1.36, 50.06], [5.88, 1.51, 50.32], [7.24, 3.47, 50.31], [5.11, 0.34, 48.71], [7.29, 0.25, 48.52], [-0.27, 2.35, 48.5], [8.1, 1.49, 46.65], [6.03, 1.73, 46.67], [-1.57, 3.77, 46.75], [5.21, 0.49, 44.96], [7.33, 0.29, 44.96], [-0.27, 2.39, 44.96], [8.14, 1.51, 43.17], [6.02, 1.7, 43.17], [7.4, 3.75, 43.17], [5.21, 0.49, 41.38], [7.33, 0.29, 41.38], [-0.27, 2.39, 41.38], [8.14, 1.51, 39.6], [6.02, 1.7, 39.6], [7.4, 3.75, 39.59], [5.21, 0.49, 37.81], [7.33, 0.29, 37.81], [-0.27, 2.39, 37.81], [8.11, 1.47, 36.13], [6.0, 1.71, 36.06], [7.38, 3.76, 36.04], [5.19, 0.37, 34.07], [7.39, 0.27, 34.32], [-0.2, 2.42, 34.36], [8.12, 1.42, 32.8], [6.07, 1.39, 32.39], [7.27, 3.49, 32.54], [1.79, 5.51, 50.06], [-0.35, 5.66, 50.32], [1.01, 7.62, 50.31], [-1.11, 4.49, 48.71], [1.06, 4.4, 48.52], [2.49, 6.5, 48.5], [1.87, 5.64, 46.65], [-0.2, 5.88, 46.67], [1.2, 7.92, 46.75], [-1.02, 4.64, 44.96], [1.1, 4.45, 44.96], [2.5, 6.54, 44.96], [1.91, 5.66, 43.17], [-0.21, 5.85, 43.17], [1.17, 7.9, 43.17], [-1.02, 4.64, 41.38], [1.1, 4.45, 41.38], [2.5, 6.54, 41.38], [1.91, 5.66, 39.6], [-0.21, 5.85, 39.6], [1.17, 7.9, 39.59], [-1.02, 4.64, 37.81], [1.1, 4.45, 37.81], [2.5, 6.54, 37.81], [1.92, 5.7, 36.05], [-0.24, 5.91, 36.05], [1.4, 7.81, 35.96], [-1.17, 4.59, 34.19], [0.95, 4.53, 34.24], [2.57, 6.53, 33.95], [1.5, 5.57, 32.56], [-0.54, 5.76, 32.4], [0.85, 7.75, 32.37], [-1.32, 7.59, 50.06], [5.53, 7.74, 50.32], [1.36, 1.39, 50.31], [4.77, 6.57, 48.71], [-2.05, 6.48, 48.52], [2.84, 0.27, 48.5], [-1.25, 7.71, 46.65], [-3.32, 7.96, 46.67], [1.54, 1.69, 46.75], [4.86, 6.72, 44.96], [-2.01, 6.52, 44.96], [2.85, 0.31, 44.96], [-1.21, 7.73, 43.17], [5.67, 7.92, 43.17], [1.52, 1.68, 43.17], [4.86, 6.72, 41.38], [-2.01, 6.52, 41.38], [2.85, 0.31, 41.38], [-1.21, 7.73, 39.6], [5.67, 7.92, 39.6], [1.52, 1.68, 39.59], [4.86, 6.72, 37.81], [-2.01, 6.52, 37.81], [2.85, 0.31, 37.81], [-1.32, 7.73, 36.14], [-3.31, 7.97, 36.21], [1.56, 1.68, 36.04], [4.79, 6.49, 33.92], [-2.1, 6.6, 34.27], [2.93, 0.3, 34.38], [-1.3, 7.79, 32.77], [5.51, 7.88, 32.33], [1.49, 1.52, 32.51]], "relaxed_positions_A": [[4.5, 0.01, 7.28], [3.56, 3.46, 7.75], [1.96, 4.85, 7.75], [4.59, 6.3, 9.62], [0.94, 2.0, 9.61], [1.1, 5.52, 9.6], [4.41, 2.79, 9.6], [1.89, 4.79, 11.46], [3.63, 3.51, 11.46], [-1.73, 4.15, 11.97], [4.5, 0.0, 12.01], [-2.55, 7.74, 12.4], [8.08, 0.56, 12.4], [1.59, 2.39, 14.26], [3.94, 5.91, 14.26], [7.2, 1.2, 14.26], [-1.67, 7.11, 14.26], [8.1, 0.59, 16.11], [-2.57, 7.71, 16.11], [1.03, 8.3, 16.62], [-1.73, 4.15, 16.62], [3.66, 3.56, 17.12], [1.87, 4.74, 17.12], [4.36, 6.54, 18.97], [1.17, 1.76, 18.97], [0.97, 5.35, 18.97], [4.56, 2.95, 18.97], [1.87, 4.74, 20.82], [3.66, 3.56, 20.82], [-1.73, 4.15, 21.33], [1.03, 8.3, 21.33], [-2.57, 7.71, 21.83], [8.1, 0.59, 21.83], [1.59, 2.39, 23.68], [3.94, 5.91, 23.68], [7.2, 1.2, 23.68], [-1.67, 7.11, 23.68], [8.1, 0.59, 25.55], [-2.57, 7.71, 25.55], [1.06, 8.22, 25.94], [-1.72, 4.16, 25.92], [3.58, 3.5, 26.43], [1.89, 4.77, 26.51], [6.46, 5.58, 29.86], [1.14, 1.75, 28.44], [1.0, 5.19, 28.42], [4.68, 2.92, 28.16], [2.44, 4.98, 30.02], [3.69, 3.18, 30.05], [5.83, 0.11, 29.82], [4.92, 3.44, 50.05], [2.78, 3.59, 50.3], [4.14, 5.55, 50.29], [2.02, 2.42, 48.69], [4.2, 2.33, 48.51], [5.62, 4.43, 48.49], [5.0, 3.57, 46.64], [2.93, 3.81, 46.66], [4.33, 5.85, 46.74], [2.11, 2.57, 44.95], [4.23, 2.37, 44.95], [5.63, 4.47, 44.95], [5.04, 3.58, 43.16], [2.92, 3.78, 43.16], [4.3, 5.83, 43.16], [2.11, 2.57, 41.37], [4.23, 2.37, 41.37], [5.63, 4.47, 41.37], [5.04, 3.58, 39.58], [2.92, 3.78, 39.58], [4.3, 5.83, 39.58], [2.11, 2.57, 37.79], [4.23, 2.37, 37.79], [5.63, 4.47, 37.79], [5.04, 3.54, 36.08], [2.93, 3.79, 35.96], [4.22, 5.94, 35.94], [2.1, 2.59, 34.17], [4.31, 2.28, 34.16], [5.61, 4.46, 34.32], [5.02, 3.44, 32.59], [2.9, 3.92, 32.78], [4.9, 5.41, 32.2], [8.04, 1.37, 50.05], [5.9, 1.52, 50.3], [7.25, 3.47, 50.29], [5.13, 0.35, 48.69], [7.31, 0.26, 48.51], [-0.26, 2.35, 48.49], [8.11, 1.49, 46.64], [6.04, 1.73, 46.66], [-1.55, 3.77, 46.74], [5.23, 0.49, 44.95], [7.35, 0.3, 44.95], [-0.25, 2.39, 44.95], [8.15, 1.51, 43.16], [6.04, 1.7, 43.16], [7.41, 3.76, 43.16], [5.23, 0.49, 41.37], [7.35, 0.3, 41.37], [-0.25, 2.39, 41.37], [8.15, 1.51, 39.58], [6.04, 1.7, 39.58], [7.41, 3.76, 39.58], [5.23, 0.49, 37.79], [7.35, 0.3, 37.79], [-0.25, 2.39, 37.79], [8.13, 1.46, 36.1], [6.03, 1.72, 36.08], [7.38, 3.78, 36.03], [5.21, 0.35, 34.02], [7.41, 0.27, 34.31], [-0.2, 2.44, 34.35], [8.14, 1.42, 32.79], [6.08, 1.36, 32.37], [7.27, 3.46, 32.52], [1.81, 5.52, 50.05], [-0.33, 5.67, 50.3], [1.02, 7.63, 50.29], [-1.1, 4.5, 48.69], [1.08, 4.41, 48.51], [2.51, 6.5, 48.49], [1.89, 5.64, 46.64], [-0.19, 5.89, 46.66], [1.21, 7.92, 46.74], [-1.0, 4.64, 44.95], [1.12, 4.45, 44.95], [2.51, 6.54, 44.95], [1.92, 5.66, 43.16], [-0.19, 5.85, 43.16], [1.18, 7.91, 43.16], [-1.0, 4.64, 41.37], [1.12, 4.45, 41.37], [2.51, 6.54, 41.37], [1.92, 5.66, 39.58], [-0.19, 5.85, 39.58], [1.18, 7.91, 39.58], [-1.0, 4.64, 37.79], [1.12, 4.45, 37.79], [2.51, 6.54, 37.79], [1.94, 5.7, 36.02], [-0.21, 5.91, 36.07], [1.41, 7.83, 35.93], [-1.18, 4.57, 34.15], [0.96, 4.54, 34.24], [2.59, 6.52, 33.92], [1.49, 5.56, 32.53], [-0.56, 5.74, 32.39], [0.85, 7.72, 32.36], [-1.31, 7.59, 50.05], [5.55, 7.74, 50.3], [1.37, 1.4, 50.29], [4.78, 6.57, 48.69], [-2.03, 6.48, 48.51], [2.86, 0.28, 48.49], [-1.23, 7.72, 46.64], [-3.3, 7.96, 46.66], [1.56, 1.7, 46.74], [4.88, 6.72, 44.95], [-2.0, 6.52, 44.95], [2.86, 0.31, 44.95], [-1.19, 7.74, 43.16], [5.69, 7.93, 43.16], [1.53, 1.68, 43.16], [4.88, 6.72, 41.37], [-2.0, 6.52, 41.37], [2.86, 0.31, 41.37], [-1.19, 7.74, 39.58], [5.69, 7.93, 39.58], [1.53, 1.68, 39.58], [4.88, 6.72, 37.79], [-2.0, 6.52, 37.79], [2.86, 0.31, 37.79], [-1.28, 7.73, 36.11], [-3.29, 7.98, 36.22], [1.56, 1.69, 36.03], [4.79, 6.48, 33.89], [-2.09, 6.61, 34.27], [2.94, 0.31, 34.35], [-1.3, 7.77, 32.75], [5.53, 7.86, 32.33], [1.47, 1.52, 32.52]], "largest_force_eV_per_A": 0.031}, "notes_on_the_results": {"warnings": ["Cs₂P₃'s bare levels, and so the dipole, are those of its partly filled plane, and may be far from a real surface's. So may the line-up, where the crystals hardly bond.", "The joined cell has rearranged, moving an atom of Cs in Cs₂P₃ by 2.7 Å, and another search could end elsewhere.", "The crystals have begun to react or mix, and the values include that. These atoms have lost at least half of their shortest bonds to their own crystal, and are bonded to the other: 1 Cs of Cs₂P₃ (from P to O)."]}, "run_times": ["structure search with the learned potential PET-MAD and D3 (182 atoms): 639 s on 16 vCPUs (AMD EPYC).", "r²SCAN+rVV10 potentials and edges of a bulk crystal in our DFT code, 2 runs (6 to 10 atoms): 4 to 7 s each on 16 vCPUs (AMD EPYC).", "HSE06 band edges of a bulk crystal in our DFT code, 2 runs (6 to 10 atoms): 6 to 12 s each on 16 vCPUs (AMD EPYC, Intel Xeon).", "r²SCAN+rVV10 relaxation of a slab in our DFT code, 3 runs (50 to 182 atoms): 31 to 427 s each on 16 vCPUs (AMD EPYC, Intel Xeon).", "r²SCAN+rVV10 single point of a slab in our DFT code (182 atoms): 180 s on 60 vCPUs (AMD EPYC).", "r²SCAN+rVV10 single point of a slab in our DFT code, 2 runs (50 to 132 atoms): 31 to 129 s each on 16 vCPUs (AMD EPYC)."]}